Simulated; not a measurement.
{"property": "nucleation of a metal on a surface: a small cluster, flat against heaped", "metal": "Mg", "atoms": 4, "substrate": "Ru(0001), with a quarter layer of O in hcp hollows (2×2)", "series": ["Mg clusters on Ru(0001), with a quarter layer of O in hcp hollows (2×2), by the number of atoms", "Clusters of 4 atoms on Ru(0001), with a quarter layer of O in hcp hollows (2×2), by the metal", "Clusters of 4 Mg atoms, by the substrate"], "slab": "The slab was cut from the bulk crystal, with 4 atomic layers. The lowest 2 are held at the bulk's places. Its cell has 68 atoms.", "method": "Plane-wave PAW DFT, with a dipole correction, a 3×3 k-mesh and 0.15 eV of Gaussian smearing, from which the energies are extrapolated to none. r²SCAN+rVV10 (cutoff 570 eV) chose the structures. RPBE (510 eV) and PBEsol (510 eV) relaxed those again wherever they give a value, with no wider search. All are on r²SCAN+rVV10's lattice. In the DFT code each final energy had a search for lower electronic states with collinear spins, which doesn't try every magnetic order. There is no spin–orbit, zero-point or thermal term, and no vibrations were calculated. The free atom is in each method's lowest state, which needn't be the real atom's.", "search": "The learned potentials PET-MAD-S v1.6.0 and PET-OMat-S v1.0.0 (with D3) and a third one relaxed 450 random, grown and altered starts, and any that split or came within 4.3 Å of its periodic image was dropped. r²SCAN+rVV10 at 450 eV on a 2×2 k-mesh shifted off Γ began to relax 19 of their low structures, and went on with 4, of which 3 had the full settings. A potential also chose some of the relaxations' steps, but every structure here ends on DFT's own forces (at most 0.06 eV/Å, or 0.08 in the other relaxed methods).", "definitions": "A cluster is heaped if an atom sits on top of others, or stands over 1.2 Å above one and clearly further from the slab, so an upright one counts. Any other is called flat, and can be tilted, puckered or even three-dimensional. Either may be a saddle. One under which a bond of the slab has parted counts apart, as reacted. Reactions, alloying and defects weren't searched for. But for their difference, the energies are of the lower of flat and heaped, and a positive binding is a gain.", "known_errors": "This method missed our own marks against measurements. In r²SCAN+rVV10, dimers' binding on metals had a median error of 47% (0.09 eV; always guessing the measured median gives 34%), too strong in 6 of 14, with the right sign in 10 of 11 changes over 0.1 eV. Lone atoms' binding, nearly all on metals, had a median error of 26% (0.53 eV; always guessing the measured median gives 15%), too strong in 21 of 26, with the right sign in 48 of 62 changes over 0.1 eV. Whether the flat cluster of six is the lower gave the observed wetting in 50 of 59 pairs, and wrongly said 'wets' in 9 and 'does not wet' in 0, while guessing that metals alone are wetted gets 50. No nitride, silica or passivated face was among these. A search of twice the effort from another seed, on 25 random pairs of this sort, ended over 0.1 eV lower for 8 of 129 structures and as much higher for 1 (by at most 1.2 eV, or 11% of that one's binding against free atoms). It found 6 forms that the first hadn't, and missed 3. With a denser mesh (and a metal one layer thicker) or a wider sheet, the binding per atom of 12 clusters of four against free atoms moved by at most 0.09 eV (2%). Heaped less flat moved by at most 0.11 eV (10% of its mean size), but for one case whose new search missed the lowest heap, by 2.0 eV.", "doubts": ["Some of these results are doubtful; see the notes after them."], "energies_eV": {"heaped less flat, for the whole cluster (positive if flat is lower)": {"r²SCAN+rVV10": 1.84, "PBEsol": 1.86}, "binding per atom, against lone adatoms": {"r²SCAN+rVV10": -0.02, "PBEsol": -0.05}, "binding of the last atom, against a lone adatom": {"r²SCAN+rVV10": -0.03, "PBEsol": -0.1}, "energy per atom over the bulk metal": {"r²SCAN+rVV10": -0.68, "PBEsol": -0.59}, "binding per atom, against free atoms": {"r²SCAN+rVV10": 2.5, "PBEsol": 2.31}, "binding against two clusters, of 2 and 2 atoms": {"r²SCAN+rVV10": -0.3, "PBEsol": -0.3}}, "agreement_on_the_sign": {"heaped less flat, for the whole cluster (positive if flat is lower)": "all 2 methods agree", "binding per atom, against lone adatoms": "too close to tell, as a value is within 0.04 eV of zero"}, "changes_of_form": ["In RPBE the flat cluster reacted with the surface."], "reacted_over_the_lowest_intact_in_r²SCAN+rVV10_eV": -3.07, "structures_in_r²SCAN+rVV10": {"surface_cell_ang": [[10.79, 0.0], [-5.39, 9.34]], "flat": {"shape": "planar", "raised_atoms": 0, "distances_between_neighbours_ang": [2.94, 2.94, 3.67], "each_atom's_nearest_in_the_slab_ang": ["O 1.98", "O 1.98", "O 1.95", "O 1.95"], "heights_over_the_clean_slab's_highest_atom_but_H_ang": [1.08, 1.08, 1.09, 1.09], "largest_move_of_a_slab_atom_but_H_ang": 0.53, "bader_charge_e": 5.14, "atoms'_Hirshfeld_moments_muB": [0.0, 0.0, 0.0, 0.0], "moment_of_the_cell_muB": 0.0, "work_function_eV": 3.2, "binding_within_the_cluster_lifted_off_and_frozen_eV": 0.25, "binding_of_that_frozen_cluster_to_the_slab_eV": 9.74, "distance_to_its_periodic_image_ang": 4.5, "atoms_from_its_middle_ang": ["Mg 0.45 -3.39 0.00", "Mg -2.72 2.09 0.00", "Mg 0.21 2.24 0.00", "Mg 2.06 -0.93 0.00"], "nearest_slab_atoms_ang": ["O 1.45 0.83 -0.55", "O -1.26 -3.84 -0.90", "O -3.95 0.83 -0.91", "Ru -3.99 2.45 -2.27", "Ru 0.12 -4.67 -2.27", "Ru 2.82 0.10 -2.30", "Ru 1.49 2.39 -2.30", "Ru -1.25 2.38 -2.27", "Ru 1.43 -2.27 -2.27", "Ru -1.27 -2.21 -2.21", "Ru -2.55 0.01 -2.21", "Ru 0.10 0.06 -2.24", "Ru 4.14 -2.16 -2.19", "Ru 0.19 4.67 -2.19", "Ru -2.69 4.68 -2.16"]}, "heaped": {"shape": "three-dimensional", "raised_atoms": 1, "distances_between_neighbours_ang": [2.98, 2.98, 2.98, 3.06, 3.06, 3.06], "each_atom's_nearest_in_the_slab_ang": ["O 1.96", "O 1.96", "O 1.96", "Ru 4.72"], "heights_over_the_clean_slab's_highest_atom_but_H_ang": [1.23, 1.23, 1.23, 3.63], "largest_move_of_a_slab_atom_but_H_ang": 0.15, "bader_charge_e": 3.26, "atoms'_Hirshfeld_moments_muB": [0.3, 0.3, 0.3, 0.4], "moment_of_the_cell_muB": 1.7, "work_function_eV": 3.59, "binding_within_the_cluster_lifted_off_and_frozen_eV": 1.76, "binding_of_that_frozen_cluster_to_the_slab_eV": 6.39, "distance_to_its_periodic_image_ang": 8.0, "atoms_from_its_middle_ang": ["Mg -1.74 -0.33 -0.60", "Mg 1.16 -1.34 -0.60", "Mg 0.58 1.67 -0.60", "Mg 0.00 0.00 1.80"], "nearest_slab_atoms_ang": ["O 0.01 3.19 -1.70", "O -2.77 -1.59 -1.70", "O 2.76 -1.61 -1.70", "Ru -2.74 0.06 -3.02", "Ru 1.43 2.34 -3.02", "Ru 1.31 -2.40 -3.02", "Ru 0.00 0.00 -2.93", "Ru -1.42 2.29 -2.93", "Ru 2.70 0.09 -2.93", "Ru -1.27 -2.38 -2.93"]}, "reacted": {"shape": "planar", "distances_between_neighbours_ang": [2.65, 3.25, 3.3, 3.46, 3.61], "each_atom's_nearest_in_the_slab_ang": ["O 1.94, O 1.95, O 2.02", "O 1.87", "O 1.89, O 2.16", "O 1.97, O 1.97"], "heights_over_the_clean_slab's_highest_atom_but_H_ang": [1.36, 1.0, 1.07, 1.25], "slab_bonds_parted": {"O–Ru": 6}, "largest_move_of_a_slab_atom_but_H_ang": 3.45, "bader_charge_e": 6.49, "atoms'_Hirshfeld_moments_muB": [0.0, 0.0, 0.0, 0.0], "moment_of_the_cell_muB": 0.0, "work_function_eV": 3.4, "distance_to_its_periodic_image_ang": 5.4, "atoms_from_its_middle_ang": ["Mg 0.96 -1.00 0.19", "Mg -2.49 -2.00 -0.17", "Mg 2.30 2.00 -0.09", "Mg -0.78 0.99 0.08"], "nearest_slab_atoms_ang": ["O -0.97 -0.96 0.19", "O 1.06 0.87 0.76", "O 1.68 -2.53 -0.92", "O 4.29 2.03 -0.97", "Ru 3.08 1.21 -2.42", "Ru -2.32 -3.48 -2.35", "Ru -3.72 -1.03 -2.36", "Ru 1.76 -1.05 -2.39", "Ru 0.41 1.28 -2.37", "Ru -0.98 -1.03 -2.31", "Ru 1.69 3.63 -2.36", "Ru -2.34 1.28 -2.33"]}}, "lone_adatom": {"binding_against_the_free_atom_eV": {"r²SCAN+rVV10": 2.51, "RPBE": 1.73, "PBEsol": 2.36}, "in_r²SCAN+rVV10": {"each_atom's_nearest_in_the_slab_ang": ["O 1.99"], "heights_over_the_clean_slab's_highest_atom_but_H_ang": [1.0], "largest_move_of_a_slab_atom_but_H_ang": 0.17, "bader_charge_e": 1.36, "atoms'_Hirshfeld_moments_muB": [0.0], "moment_of_the_cell_muB": 0.0, "work_function_eV": 4.17}}, "free_atom's_unpaired_electrons": {"r²SCAN+rVV10": 0.0, "RPBE": 0.0, "PBEsol": 0.0}, "bulk_metal_cohesive_energy_eV": {"r²SCAN+rVV10": 1.82, "RPBE": 1.33, "PBEsol": 1.72}, "clean_slab_in_r²SCAN+rVV10": {"work_function_eV": 5.3}, "other_runs": "Those of the lone adatom, the clean slab and the other references are in this pair's record of two atoms, and each smaller cluster's in its own.", "notes_on_the_results": {"doubts": ["With 4 Mg a learned potential gave a lower structure that came too near its periodic image, such as an endless chain, so a larger cell may hold a lower and longer shape.", "With 2, 3 and 4 Mg a reacted structure lies lower in r²SCAN+rVV10, so the intact ones that the energies use are only metastable.", "The clean slab is magnetic in r²SCAN+rVV10, which may be an artefact, and the energies there include whatever of that magnetism the metal quenches."]}, "run_times": ["relaxations with a learned potential, and not DFT, 4 runs (72 atoms): 3 to 32 s each on one shared H100.", "search for a cluster's structures on the learned potential PET-MAD-S v1.6.0 (72 atoms): 382 s on 8 vCPUs (Intel Xeon).", "search for a cluster's structures on the learned potential PET-OMat-S v1.0.0 (72 atoms): 316 s on 8 vCPUs (Intel Xeon).", "r²SCAN+rVV10 points of a first look at a cluster, in the DFT code, 5 runs (72 atoms): 10 to 15 s each on one H100.", "r²SCAN+rVV10 points of a first look at a cluster (first steps chosen on PET-OMat-S v1.0.0, corrected to them), in the DFT code, 7 runs (72 atoms): 16 to 22 s each on one H100.", "r²SCAN+rVV10 points of a first look at a cluster (first steps chosen on PET-MAD-S v1.6.0, corrected to them), in the DFT code, 7 runs (72 atoms): 19 to 34 s each on one H100.", "r²SCAN+rVV10 points that relax a cluster (first steps chosen on PET-MAD-S v1.6.0, corrected to them), in the DFT code (72 atoms): 26 s on one H100.", "r²SCAN+rVV10 points that relax a cluster (first steps chosen on PET-OMat-S v1.0.0, corrected to them), in the DFT code (72 atoms): 18 s on one H100.", "r²SCAN+rVV10 points that relax a cluster, with the search for lower states (first steps chosen on PET-MAD-S v1.6.0, corrected to them), in the DFT code (72 atoms): 103 s on one H100.", "r²SCAN+rVV10 points that relax a cluster, with the search for lower states (first steps chosen on PET-OMat-S v1.0.0, corrected to them), in the DFT code (72 atoms): 181 s on one H100.", "r²SCAN+rVV10 points that relax a cluster, with the search for lower states, in the DFT code (72 atoms): 81 s on one H100.", "RPBE points that relax a cluster, with the search for lower states (first steps chosen on PET-MAD-S v1.6.0, corrected to them), in the DFT code (72 atoms): 59 s on one H100.", "PBEsol points that relax a cluster, with the search for lower states (first steps chosen on PET-MAD-S v1.6.0, corrected to them), in the DFT code (72 atoms): 31 s on one H100.", "r²SCAN+rVV10 single points of a cluster lifted off its slab, with the search for lower states, in the DFT code, 2 runs (4 atoms): 11 to 16 s each on one H100.", "RPBE points that relax a cluster, with the search for lower states (first steps chosen on PET-OMat-S v1.0.0, corrected to them), in the DFT code (72 atoms): 59 s on one H100.", "PBEsol points that relax a cluster, with the search for lower states (first steps chosen on PET-OMat-S v1.0.0, corrected to them), in the DFT code (72 atoms): 40 s on one H100."]}